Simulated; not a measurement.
{"formula": "YPd6O8", "space_group": "Fm-3m", "property": "magnetic ground state among collinear orders", "method": {"name": "r²SCAN", "program": "dft", "known_error": "On oxides and halides that come out as metals without a U in our tests, it told rightly whether a magnet has a net moment or is an antiferromagnet in 25 of 44, and gave moments to 32 of 38 that have no magnetic order. Its competing phases and elements may have used any of our builds. Put on one zero, their energies agreed within 0.13 meV per atom in nine of ten, but about one magnetic run in fifty ended in another state."}, "notes": ["The moments are spins alone, and a site's is that within a sphere whose radius is about 0.4 of its atom's shortest bond.", "Without a U, r²SCAN can turn an insulating oxide or halide with moments into a metal.", "r²SCAN can give a metal moments that are too large, or that the real one lacks, and can choose the wrong order."], "caution": "Some of these results are doubtful; see the notes after them.", "structure": {"cell": {"a": 9.589}, "sites": [["Y", "4a", 0, 0, 0], ["Pd", "24d", 0, 0.25, 0.25], ["O", "32f", 0.1411, 0.1411, 0.1411]], "relaxed_in": "r²SCAN", "starting_structure": "a guess, made by putting other elements into another crystal's structure, and relaxing or resizing it with learned potentials"}, "values": {"magnetic_order": "ferromagnetic", "kind_of_order_is_decided_in_this_method": false, "net_moment_μB_per_formula_unit": 0.74, "magnetisation_T": 0.039, "site_moments_μB": {"Pd": 0.07}, "spin_polarisation_at_fermi_level_percent": -42, "list_of_orders": [{"order": "parallel spins", "energy_meV_per_magnetic_atom": 0}, {"order": "no moments", "energy_meV_per_magnetic_atom": 0.5}]}, "ground_state": {"method": "r²SCAN", "program": "dft", "energy_above_hull_meV_per_atom": 12}, "notes_on_the_results": {"notes": ["By their coarse meshes of k-points, the list's energies can be several meV off.", "The polarisation is averaged over about 0.1 eV, and is negative since it favours the minority spin.", "The magnetic order is undecided, since the lowest states are too close to rank with confidence. One of them has no moments, and the values are for another.", "This is the lowest state found from seven collinear starts. The list's distances and energies, per Pd, are from rougher runs with fewer k-points, on the structure relaxed from parallel spins. With the full k-points, and relaxed only where that promised a gain, the best other state lies 1.0 meV per Pd higher.", "The ground state's Fermi level lies about 0.2 eV below a gap of about 1.3 eV, with 1 hole between them for every 15 atoms. It isn't a half-metal: the majority spin has a gap of 1.34 eV, but the Fermi level lies 0.09 eV below it."]}}